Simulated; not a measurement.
{"formula": "Y8AgIn3", "space_group": "P6_3mc", "property": "Bader charges", "method": {"name": "r²SCAN, with Bader's analysis of the density", "program": "our DFT code", "known_error": "In our tests on over 100 crystals, our DFT code's and VASP's mean charges of an element differed by 0.01 e in the median, and by about 0.3 e at most, in perchlorates, where our DFT code's match a calculation with all the electrons."}, "notes": ["Sites are numbered by element in the order of the structure's list, and are given only where an element's atoms differ by 0.05 e or more.", "A Bader charge is not an oxidation state: in a salt it's usually smaller, and in an alloy it also counts how the atoms share the space.", "Our own script averages the atoms' charges, and gives any maximum of the density on a bond between two like atoms of a non-metal or metalloid to those atoms.", "Electrons between the atoms, as in an electride, count as an atom's unless the density has a maximum there.", "The remaining notes are on the crystal's structure and ground state.", "r²SCAN can give a metal moments that are too large, or that the real one lacks, and can choose the wrong order."], "values": {"mean_charges_e": {"Y": 1.27, "Ag": -2.75, "In": -2.46}, "charges_of_unlike_sites_e": {"Y1": 1.19, "Y2": 1.35, "Y3": 1.32, "Y4": 1.21}, "mean_basin_volumes_Å3": {"Y": 20.5, "Ag": 40.6, "In": 44.8}}, "structure": {"cell": {"a": 10.662, "c": 6.889}, "sites": [["Y", "2a", 0, 0, 0], ["Y", "2b", "1/3", "2/3", 0.1297], ["Y", "6c", 0.171, 0.829, 0.7635], ["Y", "6c", 0.4769, 0.5231, 0.4793], ["Ag", "2b", "1/3", "2/3", 0.7135], ["In", "6c", 0.1656, 0.8344, 0.2431]], "relaxed_in": "r²SCAN", "starting_structure": "a guess, made by putting other elements into another crystal's structure, and relaxing or resizing it with learned potentials"}, "ground_state": {"method": "r²SCAN", "program": "our DFT code", "energy_above_hull_meV_per_atom": 0, "magnetic_order": "antiferromagnetic"}, "run_times": {"this_property": ["Our DFT code, r²SCAN single point with Bader charges (48 atoms, 126 k-points, spin-polarised): 65 min on 16 vCPUs (Intel Xeon)."]}}